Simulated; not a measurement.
{"reaction": "VOCl3 + BH3 → VH(O)Cl2 + BH2Cl", "what": "Exchange of ligands in the gas: Cl on V changes places with H on the B of BH3.", "about": "One reaction of two uncharged molecules in the gas. The first is a precursor for atomic layer or chemical vapour deposition, a fragment of one or the product of its earlier exchanges, and the other a co-reactant, etchant, by-product or radical that it may meet. Such reactions run where doses overlap, and are only analogues of those on a surface. The reaction was listed by rule, so the same pair may react faster in another way, and its molecules may never have been made. Each is taken as a monomer, though some, such as BH3 and many of Al's, dimerise. Formulas show which atoms are joined, and no multiple bonds.", "method": {"program": "PySCF 2.15.1, in Gaussian basis sets with density fitting. Elements beyond Kr have scalar-relativistic core potentials, and lighter ones no relativity.", "search": "The learned potential OrbMol-v2 searched each molecule's shapes, conformers and spins. It sought the path from random guesses with the bonds half made, and by drawing the free molecules together, and followed each saddle down on both sides. Isomers of one complex are taken to interconvert freely.", "structures": "The lowest few forms of each molecule and the lowest path's saddles were relaxed in ωB97X-D3(BJ), in def2-TZVP with def2-SVP on C and H. So were that path's intermediates, and the reactants' complex and the deepest one where the potential binds them by over 34 kJ/mol, in one whole spin. That functional also gave the harmonic vibrations (by finite differences), the dipoles, the Mayer bond orders and the Hirshfeld charges, whose free atoms are spherical, spin-restricted Hartree–Fock ones.", "energies": "Single points on those structures in def2-TZVPD, with no counterpoise correction. ωB97M-V is the main method, and each molecule has the spin that is lowest in it. Open shells are unrestricted, and so is a singlet saddle, pair's complex or molecule with a partly filled d shell, where ωB97X-D3(BJ) finds that lower. Those states were tested for stability only in that functional, from which the others start. The d⁰ molecules of Cr, Ru and Os were tested too, unless a doubt says otherwise, but are taken as open shells only where all four functionals prefer that by 8 kJ/mol or more, since exact exchange favours it. Other singlet molecules are restricted and untested. r²SCAN has no exact exchange, and usually puts barriers too low. Spin–orbit coupling is left out, but for the levels of free O, OH and halogen atoms, which are from separate first-order PBE0 runs in our DFT code.", "CCSD(T)": "On restricted Hartree–Fock orbitals with a frozen core, in def2-TZVPP, plus MP2's change on going to def2-QZVPP. It isn't extrapolated to a complete basis. Transition metals' outer s and p shells, and the d shells of Ga to Br and In to I, are correlated in these valence bases with no counterpoise correction, which overbinds their saddles and complexes (by up to 26 kJ/mol, or 39%, in a few tests in MP2).", "thermal_terms": "Ideal gases at 1 bar, of rigid rotors with unscaled harmonic vibrations, each in one conformer. The entropy of modes under about 100 cm⁻¹ is damped by Grimme's formula. All the methods share these terms.", "rates": "Transition-state theory from the free reactants over each saddle, with Eckart's tunnelling. That is in series with their meeting, as hard spheres 5 Å across, and with the products' parting, by detailed balance with such a meeting (or for a single product, with its falling apart at kT/h). They're forward rates, in the limit of high pressure, with any complex in a steady state. An error of 10 kJ/mol changes one eightfold at 300 °C. The shared entropies' error can be tenfold too, and isn't in the spread."}, "known_errors": ["Against measurements on small molecules, ωB97M-V missed three of our five marks. Its reaction enthalpies are off by 7 kJ/mol on average (8%) in 27 cases with no transition metal, which passed, and by 20 (24%) in 14 with one, which missed. Its 16 rates of abstraction are off threefold on average, which passed. Its 12 other rates are off twentyfold, and their changes between like cases by 106%, which missed. The worst are its only two of transition metals: Ti(NMe2)4 with NH3 is ten million times too slow, for no known reason, and Fe(CO)4 with H2, which changes spin, 20,000 times too fast. Its 20 activation energies are off by 7 kJ/mol (42%), which missed. In that order CCSD(T), which lacks that Ti case, is off by 6%, 16%, elevenfold, eightfold and 21%. Four more cases have no calculated rate. Nearly all the rates are of silanes and germanes, and none is of Mo, W, Ru, Rh or Ir, nor of an exchange between centres, a silylation, an addition to an oxo or a transfer of O.", "In 47 random cases with a rate, most of them small, a separate search from other random starts gave one over ten times higher in 1 (2%), by 300,000 times, and over ten times lower in 2.", "DFT refines only the potential's lowest saddle for a stage, unless that fails. "], "molecules": {"VOCl3": {"spin": "singlet", "reacting_bonds": ["V–Cl 2.12 Å, order 1.12"], "charges_e": ["V +0.45"], "dipole_D": 0.34, "symmetry_number": 3}, "BH3": {"spin": "singlet", "reacting_bonds": ["B–H 1.20 Å, order 0.98"], "charges_e": ["B +0.18"], "dipole_D": 0.0, "symmetry_number": 6}, "VH(O)Cl2": {"spin": "singlet", "reacting_bonds": ["V–H 1.59 Å, order 0.93"], "charges_e": ["V +0.46"], "dipole_D": 0.63, "symmetry_number": 1}, "BH2Cl": {"spin": "singlet", "reacting_bonds": ["B–Cl 1.74 Å, order 1.32"], "charges_e": ["B +0.17"], "dipole_D": 0.64, "symmetry_number": 2}}, "reaction_enthalpy_at_298_K_kJ_mol": {"ωB97M-V": 20.4, "PW6B95-D3(BJ)": 32.2, "PBE0-D3(BJ)": 32.9, "r²SCAN-D4": 47.6, "CCSD(T)": 33.4, "range": "27.2 kJ/mol, 82% of their mean size", "signs": "agree"}, "of_which_zero_point_kJ_mol": 0.4, "reaction_entropy_at_298_K_J_mol_K": 29.2, "ωB97M-V_reaction_free_energy_at_1_bar_kJ_mol": {"100 °C": 9.5, "200 °C": 6.6, "300 °C": 3.8, "400 °C": 1.0}, "paths": [{"whole_spin": "singlet", "tries": 192, "path": "The lowest found. A lower one may exist.", "stages": [{"saddle_between": "the reactants' complex and an intermediate with both the old and the new bonds, by descents in DFT", "imaginary_mode_cm-1": "130i", "enthalpy_over_the_free_reactants_at_298_K_kJ_mol": {"ωB97M-V": -9.3, "PW6B95-D3(BJ)": -20.0, "PBE0-D3(BJ)": -25.2, "r²SCAN-D4": -21.8, "CCSD(T)": -12.4, "range": "15.9 kJ/mol, 90% of their mean size", "signs": "agree"}, "of_which_zero_point_kJ_mol": 12.7, "entropy_at_298_K_J_mol_K": -145.9, "parting": ["V–Cl 2.25 Å, order 0.76", "B–H 1.24 Å, order 0.68"], "forming": ["V–H 1.99 Å, order 0.27", "B–Cl 1.99 Å, order 0.63"], "other_bonds_between_the_two": ["V–B 2.68 Å, order 0.19"], "charge_on_the_first_reactants_atoms_e": 0.2, "structure_Å": "V 0.00 0.00 0.00; Cl 0.34 -0.07 2.08; Cl 1.73 -0.82 -0.99; Cl -1.37 1.76 -0.35; O -1.04 -1.08 -0.32; B 0.43 2.58 -0.57; H 1.14 1.56 -0.47; H 0.47 2.99 -1.70; H 0.58 3.32 0.36"}, {"saddle_between": "an intermediate with both the old and the new bonds and the products' complex, by descents in DFT", "imaginary_mode_cm-1": "239i", "enthalpy_over_the_free_reactants_at_298_K_kJ_mol": {"ωB97M-V": -16.3, "PW6B95-D3(BJ)": -28.9, "PBE0-D3(BJ)": -34.2, "r²SCAN-D4": -28.6, "CCSD(T)": -16.4, "range": "17.9 kJ/mol, 72% of their mean size", "signs": "agree"}, "of_which_zero_point_kJ_mol": 13.6, "entropy_at_298_K_J_mol_K": -149.8, "parting": ["V–Cl 2.48 Å, order 0.49", "B–H 1.28 Å, order 0.59"], "forming": ["V–H 1.81 Å, order 0.36", "B–Cl 1.89 Å, order 0.86"], "other_bonds_between_the_two": ["V–B 2.31 Å, order 0.36"], "charge_on_the_first_reactants_atoms_e": 0.1, "structure_Å": "V 0.00 0.00 0.00; Cl -0.03 0.27 2.46; Cl 2.13 0.29 0.11; Cl -0.77 1.73 -0.95; O -0.12 -1.14 -1.02; B -1.40 -0.77 1.67; H -0.91 -1.81 1.32; H -2.43 -0.80 2.27; H -1.70 -0.07 0.63"}], "lowest_complexes_found": [{"what": "the products' complex", "enthalpy_over_the_free_reactants_at_298_K_kJ_mol": {"ωB97M-V": -57.0, "PW6B95-D3(BJ)": -66.9, "PBE0-D3(BJ)": -74.4, "r²SCAN-D4": -66.1, "range": "17.4 kJ/mol, 26% of their mean size", "signs": "agree"}, "entropy_at_298_K_J_mol_K": -147.6, "parting": ["V–Cl 2.90 Å, order 0.15", "B–H 1.29 Å, order 0.59"], "forming": ["V–H 1.79 Å, order 0.36", "B–Cl 1.81 Å, order 1.12"], "other_bonds_between_the_two": ["V–B 2.19 Å, order 0.49", "V–H 1.79 Å, order 0.36"], "charge_on_the_first_reactants_atoms_e": 0.01}, {"what": "an intermediate with both the old and the new bonds", "enthalpy_over_the_free_reactants_at_298_K_kJ_mol": {"ωB97M-V": -48.5, "PW6B95-D3(BJ)": -57.6, "PBE0-D3(BJ)": -64.5, "r²SCAN-D4": -57.6, "range": "16.0 kJ/mol, 28% of their mean size", "signs": "agree"}, "entropy_at_298_K_J_mol_K": -137.7, "parting": ["V–Cl 2.31 Å, order 0.66", "B–H 1.29 Å, order 0.52"], "forming": ["V–H 1.77 Å, order 0.42", "B–Cl 1.90 Å, order 0.77"], "other_bonds_between_the_two": ["V–B 2.54 Å, order 0.27"], "charge_on_the_first_reactants_atoms_e": 0.13}]}], "rates": {"°C": [100, 200, 300, 400], "log10_rate_constant_cm3_per_molecule_and_s": {"ωB97M-V": [-12.8, -13.0, -13.0, -13.1], "PW6B95-D3(BJ)": [-12.4, -11.9, -12.1, -12.2], "PBE0-D3(BJ)": [-12.5, -11.7, -11.6, -11.8], "r²SCAN-D4": [-14.6, -13.1, -12.4, -12.2], "CCSD(T)": [-12.8, -12.7, -12.9, -12.9], "range": [2.2, 1.4, 1.4, 1.3]}, "ωB97M-V_log10_chance_per_collision": [-3.6, -3.8, -3.9, -4.0], "ωB97M-V_limited_at_300_°C_by": "a saddle", "ωB97M-V_tunnelling_factor_at_the_highest_saddle": [1.0, 1.0, 1.0, 1.0]}, "doubts": ["Some of these results are doubtful; see the notes after them."], "notes_on_the_results": {"doubts": ["Its highest saddle lies below the free reactants in electronic energy, where transition-state theory overstates the rate. No barrier was sought on the way into the complex before it."]}, "run_times": ["search over shapes, conformers and spins, with the learned potential OrbMol-v2, 4 runs (4 to 5 atoms): 12 to 17 s each on 4 vCPUs (AMD EPYC, Intel Xeon).", "ωB97X-D3(BJ) relaxations and vibrations, and single points in four functionals, in PySCF, 2 runs (5 atoms): 93 to 162 s each on 8 vCPUs (AMD EPYC).", "ωB97X-D3(BJ) relaxations and vibrations, and single points in four functionals, in PySCF, 2 runs (4 atoms): 14 to 18 s each on 4 vCPUs (AMD EPYC).", "search for a reaction's path, with the learned potential OrbMol-v2, 2 runs (9 atoms): 214 to 390 s each on 16 vCPUs (AMD EPYC).", "ωB97X-D3(BJ) saddle search and vibrations, and single points in four functionals, in PySCF, 2 runs (9 atoms): 1,174 to 1,293 s each on 8 vCPUs (AMD EPYC).", "ωB97X-D3(BJ) relaxation of a complex, its vibrations, and single points in four functionals, in PySCF, 2 runs (9 atoms): 498 to 559 s each on 8 vCPUs (AMD EPYC, Intel Xeon).", "CCSD(T) in a triple-zeta basis, and MP2 in that and a quadruple-zeta one, in PySCF, 2 runs (9 atoms): 887 to 1,876 s each on 16 vCPUs (AMD EPYC, Intel Xeon).", "CCSD(T) in a triple-zeta basis, and MP2 in that and a quadruple-zeta one, in PySCF, 2 runs (5 atoms): 205 to 396 s each on 8 vCPUs (AMD EPYC).", "CCSD(T) in a triple-zeta basis, and MP2 in that and a quadruple-zeta one, in PySCF, 2 runs (4 atoms): 5 to 42 s each on 4 vCPUs (AMD EPYC)."]}